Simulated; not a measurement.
{"material": "amorphous As₃₃Si₁₅Ge₆Se₄₆", "family": "chalcogenide glasses", "design": {"Ge": 6, "As": 33, "Sb": 0, "Si": 15, "Ga": 0, "chalcogens": {"Se": 100}}, "nominal_atomic_percent": {"As": 33, "Si": 15, "Ge": 6, "Se": 46.0}, "method": "One small cell of this glass, which a learned potential quenched from the melt. r²SCAN-D3 in the DFT code relaxed the atoms without spin, in a cell whose volume the potential had set, and HSE06 was run on the result. A gap lies between a cell's highest filled and lowest empty levels at Γ. The gap without tail states leaves about four orbitals per hundred atoms out of each band. The formation energy is from the elements' crystals, with no correction. The quench is many orders of magnitude faster than any real melt's, and the glass has no hydrogen or pores, so a deposited film may be denser or lighter. This composition may crystallise or unmix when it is really melted. In tests r²SCAN-D3 lowered the potential's resting cells by 20 to 75 meV/atom, so the potential's structures are approximate.", "check_against_measurements": "None of these values has been checked against measurements.", "atoms_in_the_cell": {"As": 26, "Ge": 5, "Se": 36, "Si": 11}, "shows_crystalline_order": false, "formation_energy_ev_per_atom": -0.162, "r2scan_gap_ev": 1.026, "r2scan_gap_without_tail_states_ev": 1.924, "hse06_gap_ev": 1.471, "hse06_gap_without_tail_states_ev": 2.435, "relaxation": {"converged": true, "steps": 29, "energy_change_ev": -1.559, "largest_force_left_ev_per_angstrom": 0.054}, "structure_from_the_learned_potential": {"cubic_cell_side_angstrom": 13.318, "positions_angstrom": {"As": [[12.908, 10.38, 3.414], [4.579, 3.182, 5.877], [3.15, 6.745, 11.165], [6.968, 2.675, 5.525], [12.539, 4.28, 4.749], [5.666, 0.691, 12.973], [7.503, 5.037, 4.962], [6.271, 1.673, 3.36], [12.898, 6.166, 0.259], [9.292, 10.732, 12.48], [1.262, 4.865, 3.502], [2.286, 9.961, 9.206], [10.985, 11.704, 4.335], [4.777, 10.144, 2.415], [6.872, 10.132, 1.024], [13.08, 5.507, 6.88], [5.586, 11.361, 10.078], [1.457, 8.603, 11.129], [5.036, 5.367, 4.783], [4.681, 9.159, 9.344], [0.775, 3.051, 1.836], [13.312, 6.828, 2.662], [10.722, 11.769, 10.692], [6.551, 3.515, 1.678], [5.827, 8.224, 3.55], [4.593, 4.748, 2.442]], "Ge": [[11.275, 10.934, 6.641], [5.59, 11.567, 12.549], [4.781, 1.515, 10.806], [2.015, 5.903, 13.176], [1.709, 5.648, 9.557]], "Se": [[3.933, 1.93, 3.92], [4.652, 3.877, 11.202], [7.747, 12.248, 2.08], [6.237, 1.742, 8.919], [6.034, 5.637, 8.123], [8.026, 8.748, 2.866], [9.757, 6.847, 7.798], [10.899, 0.503, 0.948], [7.8, 8.269, 10.318], [2.658, 0.545, 10.2], [2.802, 7.58, 1.403], [2.161, 11.951, 6.181], [9.044, 10.487, 7.367], [8.25, 4.836, 2.686], [6.152, 7.597, 13.142], [5.31, 11.583, 4.243], [12.449, 12.462, 8.021], [0.642, 11.958, 1.943], [3.211, 11.107, 12.761], [1.153, 1.935, 6.716], [11.33, 9.522, 10.072], [12.917, 12.135, 11.695], [12.212, 3.916, 0.607], [12.763, 9.065, 6.683], [2.683, 8.736, 4.883], [11.297, 6.116, 3.779], [7.931, 1.023, 12.221], [8.369, 4.508, 10.497], [11.126, 2.502, 7.816], [0.758, 3.527, 10.067], [10.95, 10.023, 0.762], [11.861, 0.624, 4.499], [2.144, 5.722, 7.219], [2.521, 3.584, 0.244], [13.25, 7.177, 9.914], [5.481, 9.902, 7.18]], "Si": [[8.958, 12.82, 0.267], [7.986, 6.306, 9.147], [12.162, 11.956, 0.517], [13.22, 3.395, 7.959], [6.326, 3.921, 9.636], [3.874, 10.518, 5.68], [12.384, 0.97, 6.68], [3.282, 11.701, 10.547], [9.488, 8.849, 8.885], [5.031, 6.966, 1.629], [0.966, 10.162, 5.366]]}}, "structure_relaxed_by_dft": {"cubic_cell_side_angstrom": 13.318, "positions_angstrom": {"As": [[13.002, 10.793, 3.445], [4.049, 1.899, 4.554], [3.097, 6.715, 11.293], [6.474, 1.488, 5.032], [12.273, 4.67, 4.909], [5.753, 0.411, 12.693], [6.809, 3.927, 5.239], [6.599, 1.371, 2.564], [12.862, 6.667, 0.515], [9.386, 11.148, 12.555], [1.029, 4.842, 3.587], [2.237, 10.024, 9.385], [10.899, 11.846, 4.313], [5.086, 9.769, 2.51], [7.341, 9.398, 1.468], [12.973, 5.791, 7.043], [5.581, 11.365, 10.078], [1.455, 8.649, 11.317], [4.62, 4.347, 4.115], [4.59, 9.183, 9.474], [0.196, 3.291, 1.842], [0.177, 7.062, 2.892], [10.784, 12.032, 10.679], [7.491, 3.521, 1.571], [5.733, 7.65, 3.786], [5.127, 4.218, 1.705]], "Ge": [[11.318, 11.058, 6.578], [5.677, 11.181, 12.592], [4.791, 1.456, 10.666], [1.858, 5.918, 13.269], [1.565, 5.741, 9.669]], "Se": [[4.277, 0.969, 2.304], [4.621, 3.782, 11.279], [7.895, 12.765, 2.186], [6.31, 1.951, 8.836], [5.989, 5.833, 8.351], [8.044, 8.113, 3.414], [9.798, 6.905, 8.004], [11.002, 0.925, 0.835], [7.799, 8.604, 10.253], [2.71, 0.594, 9.959], [3.048, 7.234, 1.577], [2.515, 11.96, 6.327], [9.114, 10.591, 7.354], [8.499, 4.188, 3.59], [6.56, 7.515, 0.084], [5.729, 11.16, 4.376], [12.592, 12.611, 7.835], [0.659, 12.463, 2.024], [3.187, 11.515, 12.875], [0.805, 2.264, 6.495], [11.456, 9.755, 10.078], [12.976, 12.378, 11.669], [11.847, 4.544, 0.68], [12.865, 9.259, 6.521], [2.649, 8.868, 4.747], [11.328, 6.624, 3.854], [7.971, 1.201, 12.041], [8.284, 4.734, 10.713], [10.924, 2.66, 7.97], [0.594, 3.594, 10.079], [11.031, 10.411, 0.803], [11.085, 0.87, 4.679], [2.077, 5.885, 7.332], [2.023, 3.577, 0.336], [13.133, 7.251, 10.17], [5.485, 9.419, 7.217]], "Si": [[9.056, 13.257, 0.236], [7.963, 6.513, 9.324], [12.258, 12.329, 0.516], [13.012, 3.629, 8.001], [6.304, 4.048, 9.761], [4.073, 10.365, 5.744], [12.12, 1.188, 6.689], [3.321, 11.777, 10.621], [9.62, 9.019, 8.916], [5.261, 6.582, 1.699], [1.106, 10.443, 5.324]]}}, "run_times": ["a learned potential's quench at 0.5 K/ps in LAMMPS, 4 melts to a run, 4 runs (400 atoms): 5,182 to 5,330 s each on 4 vCPUs (AMD EPYC).", "a learned potential's quench of 6 small cells in LAMMPS (80 atoms): 147 s on 4 vCPUs (AMD EPYC).", "r²SCAN-D3 relaxation, 6 runs (78 to 80 atoms): 106 to 238 s each on 16 vCPUs (AMD EPYC, Intel Xeon).", "r²SCAN-D3 single point, 6 runs (78 to 80 atoms): 13 to 23 s each on 16 vCPUs (AMD EPYC, Intel Xeon).", "HSE06 single point, 6 runs (78 to 80 atoms): 27 to 41 s each on 16 vCPUs (AMD EPYC)."]}